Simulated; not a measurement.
{"formula": "Pr3Os2O10", "space_group": "C2/m", "property": "magnetic ground state among collinear orders", "method": {"name": "r²SCAN", "program": "our DFT code", "known_error": "On oxides and halides that come out as metals without a U in our tests, it told rightly whether a magnet has a net moment or is an antiferromagnet in 25 of 44, and gave moments to 32 of 38 that have no magnetic order. Its competing phases and elements may have used any of our builds. Put on one zero, their energies agreed within 0.13 meV per atom in nine of ten, but about one magnetic run in fifty ended in another state."}, "notes": ["The moments are spins alone, and a site's is that within a sphere whose radius is about 0.4 of its atom's shortest bond. That holds only a third to three quarters of a 4d or 5d ion's spin.", "A label such as O1 counts that element's sites, in the structure's order.", "The values with spin–orbit coupling rest on a further run, with no atom moved and the spins started along c. All the others leave it out. That run, and the one without it on the same k-points, are VASP's in r²SCAN, since our DFT code can't add it with our PAW files that hold 4f electrons in the core. VASP's hold them there too.", "Pr is calculated as trivalent, with its 4f electrons held in the core, so their moment and levels are left out. Its PAW file is pslibrary's, regenerated with an added f projector that was set by agreement with VASP.", "Without a U, r²SCAN can turn an insulating oxide or halide with moments into a metal.", "The ground state's values with spin–orbit coupling are our DFT code's without it, plus the changes that VASP finds in r²SCAN, since our DFT code can't add it with our PAW files that hold 4f electrons in the core.", "The magnetic orders were compared without spin–orbit coupling, which is strong on Os, and can change which is lowest.", "r²SCAN can give a metal moments that are too large, or that the real one lacks, and can choose the wrong order."], "caution": "Some of these results are doubtful; see the notes after them.", "structure": {"cell": {"a": 7.84, "b": 7.889, "c": 6.958, "beta": 115.61}, "sites": [["Pr", "2a", 0, 0, 0], ["Pr", "4h", 0, 0.2561, 0.5], ["Os", "4i", 0.3673, 0, 0.8228], ["O", "4i", 0.0957, 0, 0.7164], ["O", "4i", 0.3262, 0, 0.5263], ["O", "4i", 0.3548, 0, 0.1008], ["O", "8j", 0.1395, 0.2609, 0.2136]], "relaxed_in": "r²SCAN", "starting_structure": "a guess, made by putting other elements into another crystal's structure, and relaxing or resizing it with learned potentials"}, "values": {"magnetic_order_without_4f_moments": "antiferromagnetic", "kind_of_order_is_decided_in_this_method": true, "net_moment_without_4f_moments_μB_per_formula_unit": 0.0, "site_moments_without_4f_moments_μB": {"Os": [0.53, -0.53], "O1": [0.04, -0.04], "O4": [0.09, -0.09]}, "with_spin_orbit": {"sizes_of_spin_moments_without_4f_moments_μB": {"Os": 0.51}}, "without_it_on_the_same_k_points": {"sizes_of_spin_moments_without_4f_moments_μB": {"Os": 0.54}}, "list_of_orders": [{"order": "parallel spins (0.4 μB on only half of the Os)", "energy_meV_per_magnetic_atom": -1.2}, {"order": "the ground state's order (spins opposed in all of the Os–Os pairs at 2.41 Å, none at 5.39 Å and 4/5 at 5.57 Å)", "energy_meV_per_magnetic_atom": -1.2}, {"order": "parallel spins (0.2 μB on Os)", "energy_meV_per_magnetic_atom": 0}, {"order": "spins opposed in none of the Os–Os pairs at 2.41 Å, none at 5.39 Å and 1/5 at 5.57 Å (0.2 μB on Os)", "energy_meV_per_magnetic_atom": 0.3}]}, "ground_state": {"method": "r²SCAN", "program": "our DFT code", "energy_above_hull_meV_per_atom": 0}, "notes_on_the_results": {"notes": ["By their coarse meshes of k-points, the list's energies can be several meV off.", "Spins are opposed in all of the Os–Os pairs at 2.44 Å.", "This is the lowest state found from 14 collinear starts. The list's distances and energies, per Os, are from rougher runs with fewer k-points, on the structure relaxed from parallel spins. With the two compared states relaxed and with the full k-points, this state lies 9.4 meV per Os below the state that is the list's zero. The list leaves out further states, from +2.9 up."]}}